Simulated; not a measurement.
{"reaction": "Ir(acac) + SiH2Cl2 → IrH(SiHCl2)(acac)", "what": "Oxidative addition in the gas: the metal inserts into the Si–H bond of SiH2Cl2.", "abbreviations": {"acac": "acetylacetonate, C5H7O2"}, "about": "One reaction of two uncharged molecules in the gas. The first is a precursor for atomic layer or chemical vapour deposition, a fragment of one or the product of its earlier exchanges, and the other a co-reactant, etchant, by-product or radical that it may meet. Such reactions run where doses overlap, and are only analogues of those on a surface. The reaction was listed by rule, so the same pair may react faster in another way, and its molecules may never have been made. Each is taken as a monomer, though some, such as BH3 and many of Al's, dimerise. Formulas show which atoms are joined, and no multiple bonds.", "method": {"program": "PySCF 2.15.1, in Gaussian basis sets with density fitting. Elements beyond Kr have scalar-relativistic core potentials, and lighter ones no relativity.", "search": "The learned potential OrbMol-v2 searched each molecule's shapes, conformers and spins. It sought the path from random guesses with the bonds half made, and by drawing the free molecules together, and followed each saddle down on both sides. Isomers of one complex are taken to interconvert freely.", "structures": "The lowest few forms of each molecule and the lowest path's saddles were relaxed in ωB97X-D3(BJ), in def2-TZVP with def2-SVP on C and H. So were that path's intermediates, and the reactants' complex and the deepest one where the potential binds them by over 34 kJ/mol, in one whole spin. That functional also gave the harmonic vibrations (by finite differences), the dipoles, the Mayer bond orders and the Hirshfeld charges, whose free atoms are spherical, spin-restricted Hartree–Fock ones."}, "no_result": "No minimum was found in which IrH(SiHCl2)(acac) stays as it's written. In ωB97X-D3(BJ) its one start relaxed to a form in which one Si–H bond has parted. So no path was sought.", "run_times": ["search over shapes, conformers and spins, with the learned potential OrbMol-v2, 3 runs (5 to 20 atoms): 13 to 79 s each on 4 vCPUs (AMD EPYC, Intel Xeon).", "ωB97X-D3(BJ) relaxations and vibrations, and single points in four functionals, in PySCF (15 atoms): 2,078 s on 8 vCPUs (AMD EPYC).", "ωB97X-D3(BJ) relaxations and vibrations, and single points in four functionals, in PySCF (5 atoms): 66 s on 4 vCPUs (AMD EPYC).", "ωB97X-D3(BJ) relaxations and vibrations, and single points in four functionals, in PySCF (20 atoms): 1,027 s on 16 vCPUs (AMD EPYC)."]}